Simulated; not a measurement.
{"series": "Adsorption of light diatomic gases on hydroxylated monoclinic HfO₂(-111), with 2.3 terminal OH, 2.3 bridging OH and 2.3 H₂O per nm²", "what_changes": "the molecule", "about": "These values are gathered from the members' own records, and the series may have further members that aren't given here. A pair of members is compared in the methods that have both. The methods disagree on it if two put it in opposite orders, each by more than any stated margin, and it's otherwise too close to tell if one is within that margin. Signs are counted likewise. A percentage is null where the mean size is within the margin. Agreement between methods doesn't show that they're right.", "quantities": [{"quantity": "adsorption energy, in eV", "methods_and_checks": ["Plane-wave PAW DFT, with one adsorbate in a periodic slab's cell. A learned potential proposed the poses, r²SCAN+rVV10 relaxed the best, and the other functionals took its lowest structure, which they relaxed again on metals and left as it was elsewhere, so another form may be lower in them. Each value is for the lowest structure found in which the adsorbate stays whole, counted from the clean slab and the free adsorbate, and is negative for binding. A member that reacted in every start, or in effect in its lowest structure, is missing. Reactions weren't searched for and no barrier was calculated, so a member with no remark on a lower product may be only metastable too. Members can also differ in their cell, as each one's coverage shows, and unlike surfaces in their slab's thickness and in how fully they're ended."], "members": [{"member": "H2", "note": "0.8 per nm²; H partly bonded to the surface's Hf at 2.59 Å; its class is unchecked against measurements", "r²SCAN+rVV10": -0.15, "rev-vdW-DF2": -0.1, "RPBE-D3": -0.1, "HSE06-D3": -0.15, "ωB97M-V": -0.15}, {"member": "N2", "note": "0.8 per nm²; N bonded to the surface's Hf at 2.60 Å; its class is unchecked against measurements", "r²SCAN+rVV10": -0.3, "rev-vdW-DF2": -0.22, "RPBE-D3": -0.15, "HSE06-D3": -0.27, "ωB97M-V": -0.27}, {"member": "CO", "note": "0.8 per nm²; C bonded to the surface's Hf at 2.52 Å; its class is unchecked against measurements", "r²SCAN+rVV10": -0.51, "rev-vdW-DF2": -0.42, "RPBE-D3": -0.32, "HSE06-D3": -0.46, "ωB97M-V": -0.42}, {"member": "NO", "note": "0.8 per nm²; N bonded to the surface's Hf at 2.45 Å; its class is unchecked against measurements", "r²SCAN+rVV10": -0.55, "rev-vdW-DF2": -0.47, "RPBE-D3": -0.33, "HSE06-D3": -0.39, "ωB97M-V": -0.37}, {"member": "O2", "note": "0.8 per nm²; O partly bonded to the surface's Hf at 2.82 Å; its class is unchecked against measurements", "r²SCAN+rVV10": -0.24, "rev-vdW-DF2": -0.16, "RPBE-D3": -0.09, "HSE06-D3": -0.16, "ωB97M-V": -0.21}], "agreement": {"margin": 0.05, "all methods": {"on_each_member's_sign": {"agree": 5, "disagree": 0}, "on_each_pair's_order": {"agree": 7, "disagree": 0, "too_close_to_tell": 3}}, "rev-vdW-DF2 against r²SCAN+rVV10": {"on_each_member's_sign": {"agree": 5, "disagree": 0}, "on_each_pair's_order": {"agree": 9, "disagree": 0, "too_close_to_tell": 1}, "mean_difference": 0.076, "mean_absolute_difference_as_percent_of_the_mean_size": 21.7, "mean_absolute_difference_in_changes_between_members_as_percent_of_their_mean_size": 7.5}, "RPBE-D3 against r²SCAN+rVV10": {"on_each_member's_sign": {"agree": 5, "disagree": 0}, "on_each_pair's_order": {"agree": 7, "disagree": 0, "too_close_to_tell": 3}, "mean_difference": 0.152, "mean_absolute_difference_as_percent_of_the_mean_size": 43.4, "mean_absolute_difference_in_changes_between_members_as_percent_of_their_mean_size": 35.5}, "HSE06-D3 against r²SCAN+rVV10": {"on_each_member's_sign": {"agree": 5, "disagree": 0}, "on_each_pair's_order": {"agree": 8, "disagree": 0, "too_close_to_tell": 2}, "mean_difference": 0.064, "mean_absolute_difference_as_percent_of_the_mean_size": 18.3, "mean_absolute_difference_in_changes_between_members_as_percent_of_their_mean_size": 34.6}, "ωB97M-V against r²SCAN+rVV10": {"on_each_member's_sign": {"agree": 5, "disagree": 0}, "on_each_pair's_order": {"agree": 9, "disagree": 0, "too_close_to_tell": 1}, "mean_difference": 0.066, "mean_absolute_difference_as_percent_of_the_mean_size": 18.9, "mean_absolute_difference_in_changes_between_members_as_percent_of_their_mean_size": 39.3}}}]}